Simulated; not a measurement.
{"property": "cleavage", "host": "InP", "host_structure": "zinc-blende", "plane": "(3 1 0)", "series": ["The cleavage of zinc-blende InP", "The cleavage of zinc-blende crystals on (3 1 0)"], "definition": "The work of separation is the energy to part the crystal at a cut, per unit area, and so is the sum of the two new faces' energies. The rigid one moves the two sides apart with no atom relaxed, and the traction is its slope with the opening. The cut is the one with the lowest relaxed work that was found in the plane's own cell, and the lowest work also counts any wider cell that was searched. Griffith's toughness is the stress intensity at which a sharp mode-I crack on this plane releases the lowest work, by anisotropic elasticity in plane strain. It is given as a range over the directions of the crack's front. It leaves out lattice trapping and plastic flow, so a ductile metal's real toughness is far higher. The z axis is the plane's normal, so a slab's upper face is (3 1 0).", "method": "r²SCAN in VASP 6.6.1 (a patched build), on 40 atoms that are 18.7 Å thick, in a cell of 5.91 × 9.34 Å, with about 12.5 Å of vacuum once they're apart. The learned potential PET-MAD ranked 2 cuts of the plane's own cell, and searched the lowest for other forms, in 92 relaxations from shakes and bursts of heat. It searched 3 doubled cells likewise, for reconstructions and stepped cuts, in 3258 more. r²SCAN then relaxed the starts that are listed, and every value and structure here is DFT's. No atom was added or removed, and a reconstruction of a longer period would be missed. Proposed forms in which a layer peels off were left out, since in a metastable crystal they begin another phase. So were clean faces on which the search's heat or hard shakes had put an atom on another element's site, or sunk one metal below another, which takes diffusion. The slab's middle, with 12 of its atoms, was held as in the crystal. The rest was relaxed on 8 k-points, and the energy is on 24 k-points, with Gaussian smearing of 0.1 eV and, where its faces differ, a dipole correction. A relaxation had that only if the slab has a gap and its two vacuum levels differ by over 1 eV. The closed cell has the same points in the plane, and its cut was opened by lengthening its third vector, with fewer points along that as it opens. All values are from plane waves to 600 eV and the PAW datasets In_d_GW and P_h. Stresses were corrected for the basis's Pulay stress. Moments, parallel on each face, were tried on the atoms that lose bonds, in the rigid cut and in any low slab with a gap under 0.6 eV. A magnetic state is given if it's over 4 meV lower, so where moments are just setting in, a traction can be too high by a few per cent of the peak. PBEsol and r²SCAN+rVV10 repeated the key energies, and the traction at r²SCAN's peak, as single points on its structures, strained to their own lattices, but for r²SCAN+rVV10, which is on r²SCAN's. HSE06 repeated the relaxed work on the unstrained structures and 4 k-points, with r²SCAN's change to the finer mesh added. The other functionals had the starting moments of r²SCAN's magnetic states, and tried no others. Bader's charges are from critic2. Neighbours are listed out to 3.12 Å, or to 1.22 times the nearest one's distance if that is more, and gaps are those on the k-mesh. There is no spin–orbit coupling, zero-point motion or temperature.", "known_errors": "On the cases calculated so far, the main method missed its check against published measurements, most of them taken from abstracts or at second hand: Griffith's toughness was off by 31% (0.18 MPa√m) at the median of 37 measured planes of brittle crystals, and too low in 25, and the order was right in 92% of the pairs whose measurements differ by over 30%. The plane of lowest toughness was one that is seen to cleave most readily in 36 of 47 crystals. In a sample of planes, a finer k-mesh or a thicker slab moved the work by under 1%, but by 3% where a face reconstructs deeply. Single points in a second code, our DFT code, on the same structures gave most works within 2%, and all within about 4%. With dispersion a slab still attracts its images: twice the vacuum raised such functionals' works by up to 0.013 J/m², which is 3% of a layered crystal's. A harder search of the wider cells was then added wherever a wider form competes, except in metallic elements, but such a plane may have a still lower one. The traction is that of the cut of the lowest rigid work, and on the learned potential another cut's peak is over 10% lower in 4% of planes.", "rigid_work_of_separation_J_per_m2": {"r2SCAN": 3.06, "PBEsol": 3.09, "r2SCAN+rVV10": 3.32}, "relaxed_work_of_separation_J_per_m2": {"r2SCAN": 1.997, "PBEsol": 1.844, "r2SCAN+rVV10": 2.27, "HSE06": 1.901}, "relaxed_work_of_separation_in_a_wider_cell_J_per_m2": {"r2SCAN": 1.771, "PBEsol": 1.647, "r2SCAN+rVV10": 2.02, "HSE06": 1.699}, "agreement_on_the_lowest_work": "The methods span 0.373 J/m², or 21% of their mean size.", "peak_traction_GPa": {"r2SCAN": 18.8, "PBEsol": 18.3, "r2SCAN+rVV10": 19.4}, "agreement_on_the_traction": "The methods span 1.1 GPa, or 6% of their mean size.", "opening_at_the_peak_r2SCAN_ang": 0.8, "Griffith_toughness_r2SCAN_MPa_sqrt_m": [0.396, 0.411], "stiffness_along_the_normal_r2SCAN_GPa": 106, "cut": {"bonds_broken_in_the_cell": "6 In–P of 2.56 Å", "outermost_atoms": "1 In + 1 P on both faces", "gap_between_its_atomic_planes_ang": 0.93, "bonds_broken_per_nm2": 10.9, "rigid_work_per_broken_bond_r2SCAN_eV": 1.76}, "perfect_crystal_r2SCAN": {"space_group": "F-43m (216)", "conventional_cell_to_which_the_indices_refer": {"a_ang": 5.906}, "gap_eV": 1.02, "atoms": [{"element": "In", "neighbours_ang": "4 P at 2.558", "bader_charge_e": 0.95}, {"element": "P", "neighbours_ang": "4 In at 2.558", "bader_charge_e": -0.95}]}, "rigid_opening_r2SCAN": {"columns": ["opening_ang", "energy_J_per_m2", "traction_GPa", "gap_eV", "largest_moment_muB"], "rows": ["0 | 0.0 | 0.02 | 1.02 | –", "0.15 | 0.056 | 7.1 | 0.95 | –", "0.3 | 0.203 | 12.2 | 0.88 | –", "0.45 | 0.415 | 15.7 | 0.8 | –", "0.6 | 0.668 | 17.8 | 0.71 | –", "0.8 | 1.037 | 18.8 | 0.57 | –", "1.05 | 1.501 | 18.1 | 0.37 | –", "1.4 | 2.087 | 15.1 | 0.13 | –", "1.9 | 2.677 | 6.91 | 0.11 | 0.18", "2.6 | 2.917 | 1.84 | 0.23 | 0.24", "3.6 | 3.019 | 0.49 | 0.35 | 0.23", "apart | 3.062 | – | 0.33 | 0.23"]}, "starts_on_the_coarser_mesh_r2SCAN": [{"start": "the rigid cut", "cut": {"bonds_broken_in_the_cell": "6 In–P of 2.56 Å", "outermost_atoms": "1 P on the upper face and 1 In on the lower", "shape": "it shares one atomic plane's atoms between the sides"}, "work_J_per_m2": 2.1}, {"start": "the rigid cut", "work_J_per_m2": 2.05}, {"start": "the potential's lowest", "work_J_per_m2": 2.0, "ended": "as the one given"}, {"start": "a trial of moments", "cut": {"bonds_broken_in_the_cell": "6 In–P of 2.56 Å", "outermost_atoms": "1 P on the upper face and 1 In on the lower", "shape": "it shares one atomic plane's atoms between the sides"}, "work_J_per_m2": 2.03}, {"start": "a shake of the best", "work_J_per_m2": 2.0}, {"start": "the potential's lowest", "cells": 2, "cut": "another, which is stepped", "work_J_per_m2": 1.77, "ended": "as the one given"}, {"start": "the potential's lowest", "cells": 2, "work_J_per_m2": 1.83}, {"start": "a shake of the best", "cells": 2, "cut": "another, which is stepped", "work_J_per_m2": 1.77}], "relaxed_slab_r2SCAN": {"slab_gap_eV": 1.34, "ionisation_energy_of_the_highest_filled_level_which_may_be_a_surface_state_eV": 4.79, "outermost_atoms_of_either_face": [{"element": "In", "depth_ang": 0.0, "moved_outwards_ang": 0.89, "moved_sideways_ang": 2.37, "neighbours_ang": "1 P at 2.774, 1 P at 3.011, 1 P at 3.321", "bader_charge_e": 0.56}, {"element": "P", "depth_ang": 1.19, "moved_outwards_ang": -0.3, "moved_sideways_ang": 0.97, "neighbours_ang": "1 P at 2.245, 1 In at 2.581, 1 In at 2.669, 1 In at 3.011", "bader_charge_e": -0.62}, {"element": "P", "depth_ang": 1.74, "moved_outwards_ang": 0.09, "moved_sideways_ang": 0.93, "neighbours_ang": "1 P at 2.245, 1 In at 2.634, 1 In at 2.659, 1 In at 2.774", "bader_charge_e": -0.7}, {"element": "In", "depth_ang": 2.3, "moved_outwards_ang": -0.48, "moved_sideways_ang": 0.4, "neighbours_ang": "1 P at 2.503, 1 P at 2.523, 1 P at 2.581", "bader_charge_e": 0.83}, {"element": "P", "depth_ang": 2.48, "moved_outwards_ang": 0.28, "moved_sideways_ang": 0.05, "neighbours_ang": "1 In at 2.523, 1 In at 2.598, 1 In at 2.618", "bader_charge_e": -0.91}], "structure": {"cell_ang": [[5.906, 0.0, 0.0], [0.0, 9.339, 0.0], [0.0, 0.0, 30.2]], "atoms_ang": ["In 3.865 4.392 5.357", "P -2.145 1.629 6.550", "In 9.136 8.699 7.661", "P 2.143 3.085 7.096", "In 11.797 11.268 8.132", "P 4.471 6.511 7.842", "In 14.830 14.010 9.008", "P 7.217 9.314 9.146", "In 17.610 16.666 9.921", "P 10.407 12.209 10.067", "In 20.672 19.651 10.916", "P 13.309 14.922 10.873", "In 23.676 22.441 11.900", "P 16.232 17.737 11.827", "In 26.579 25.214 12.786", "P 19.196 20.545 12.786", "In 29.532 28.016 13.720", "P 22.149 23.346 13.720", "In 32.485 30.817 14.654", "P 25.102 26.148 14.654", "In 35.438 33.619 15.588", "P 28.055 28.949 15.588", "In 38.391 36.420 16.522", "P 31.008 31.751 16.522", "In 41.344 39.222 17.456", "P 33.962 34.553 17.456", "In 44.349 41.995 18.343", "P 36.904 37.361 18.415", "In 47.251 44.785 19.326", "P 39.888 40.175 19.370", "In 50.095 47.770 20.322", "P 42.892 42.888 20.175", "In 53.221 50.426 21.234", "P 45.608 45.783 21.097", "In 56.094 53.168 22.111", "P 48.769 48.587 22.400", "In 59.340 55.737 22.581", "P 52.347 52.012 23.146", "In 59.975 60.044 24.885", "P 53.965 53.468 23.692"]}}, "slab_in_the_wider_cell_r2SCAN": {"cell": "9.34 × 11.81 Å", "sort": "a stepped cut, which shares the atoms otherwise between the sides", "slab_gap_eV": 1.29, "ionisation_energy_of_the_highest_filled_level_which_may_be_a_surface_state_eV": 5.23, "outermost_atoms_of_either_face": [{"element": "P", "depth_ang": 0.0, "neighbours_ang": "1 P at 2.226, 1 In at 2.505, 1 In at 2.641", "bader_charge_e": -0.5}, {"element": "In", "depth_ang": 0.42, "neighbours_ang": "1 P at 2.482, 1 P at 2.563, 1 In at 2.822", "bader_charge_e": 0.57}, {"element": "P", "depth_ang": 0.49, "neighbours_ang": "1 P at 2.226, 1 In at 2.506, 1 In at 2.635", "bader_charge_e": -0.48}, {"element": "P", "depth_ang": 0.52, "neighbours_ang": "1 In at 2.482, 1 In at 2.528, 1 In at 2.589", "bader_charge_e": -0.82}, {"element": "In", "depth_ang": 1.13, "neighbours_ang": "1 P at 2.486, 1 P at 2.533, 1 In at 2.822", "bader_charge_e": 0.59}], "structure": {"cell_ang": [[0.0, 9.339, 0.0], [-11.813, 0.0, 0.0], [0.0, 0.0, 31.2]], "atoms_ang": ["In 6.472 5.849 6.850", "P 2.153 3.118 6.920", "In 15.080 8.827 7.631", "P 3.739 1.635 6.429", "In 8.438 7.746 7.558", "P 4.335 6.567 8.069", "In 17.582 11.430 8.055", "P 7.482 3.584 6.946", "In 12.317 11.392 8.478", "P 7.258 9.448 9.016", "In 20.742 13.953 8.829", "P 10.522 6.429 7.879", "In 14.749 13.892 8.986", "P 10.369 12.117 9.916", "In 23.438 16.644 9.962", "P 13.224 9.201 9.266", "In 17.690 16.814 10.015", "P 13.271 14.887 10.859", "In 26.614 19.628 11.016", "P 16.274 12.177 10.114", "In 20.659 19.583 10.866", "P 16.230 17.710 11.891", "In 29.604 22.465 11.885", "P 19.259 14.926 10.817", "In 23.606 22.409 11.855", "P 19.224 20.542 12.777", "In 32.455 25.202 12.764", "P 22.124 17.735 11.860", "In 26.535 25.167 12.763", "P 22.149 23.346 13.721", "In 35.438 28.016 13.721", "P 25.080 20.554 12.817", "In 29.532 28.016 13.721", "P 25.102 26.148 14.655", "In 38.391 30.817 14.655", "P 28.055 23.346 13.721", "In 32.485 30.817 14.655", "P 28.055 28.950 15.589", "In 41.344 33.619 15.589", "P 31.008 26.148 14.655", "In 35.438 33.619 15.589", "P 31.008 31.751 16.522", "In 44.298 36.421 16.522", "P 33.962 28.950 15.589", "In 38.391 36.421 16.522", "P 33.962 34.553 17.456", "In 47.251 39.222 17.456", "P 36.915 31.751 16.522", "In 41.344 39.222 17.456", "P 36.943 37.357 18.401", "In 50.174 42.035 18.414", "P 39.868 34.553 17.456", "In 44.255 42.071 18.414", "P 39.843 40.164 19.317", "In 53.137 44.829 19.322", "P 42.799 37.345 18.360", "In 47.323 44.773 19.292", "P 42.803 43.012 20.318", "In 56.146 47.610 20.161", "P 45.762 40.189 19.286", "In 50.191 47.654 20.311", "P 45.805 45.722 21.063", "In 59.035 50.424 21.162", "P 48.791 42.973 20.360", "In 52.969 50.594 21.216", "P 48.602 48.452 22.162", "In 62.087 53.285 22.348", "P 51.714 45.783 21.261", "In 56.094 53.346 22.191", "P 51.866 51.470 23.298", "In 65.474 55.846 22.699", "P 54.569 48.699 21.911", "In 58.927 55.808 23.123", "P 55.310 54.781 24.257", "In 68.237 58.411 23.547", "P 57.492 51.332 23.108", "In 61.595 59.492 23.619", "P 56.896 56.264 24.749", "In 71.441 61.389 24.328", "P 60.639 54.315 24.231"]}}, "run_times": ["r²SCAN relaxation of the crystal, in VASP (2 atoms): 186 s on 16 vCPUs (AMD EPYC).", "a search of cuts and their faces on the learned potential PET-MAD (40 atoms): 419 s on 16 vCPUs (AMD EPYC).", "r²SCAN relaxation of a slab, in VASP, 11 runs (40 to 80 atoms): 1,789 to 19,498 s each on 32 vCPUs (AMD EPYC, Intel Xeon).", "r²SCAN relaxation of a slab, from a shake, in VASP, 2 runs (40 to 80 atoms): 5,030 to 18,292 s each on 32 vCPUs (AMD EPYC).", "r²SCAN single point of a slab, in VASP, 9 runs (40 to 80 atoms): 898 to 13,812 s each on 32 vCPUs (AMD EPYC, Intel Xeon).", "r²SCAN single point of the closed cell, in VASP, 2 runs (40 atoms): 225 to 862 s each on 32 vCPUs (AMD EPYC).", "r²SCAN single point of a partly opened cut, in VASP, 10 runs (40 atoms): 1,885 to 7,207 s each on 32 vCPUs (AMD EPYC, Intel Xeon).", "PBEsol relaxation of the crystal, in VASP (2 atoms): 40 s on 16 vCPUs (AMD EPYC).", "PBEsol single point of the closed cell, in VASP (40 atoms): 850 s on 32 vCPUs (AMD EPYC).", "PBEsol single point of a slab, in VASP, 4 runs (40 to 80 atoms): 1,197 to 7,234 s each on 32 vCPUs (AMD EPYC, Intel Xeon).", "PBEsol single point of a partly opened cut, in VASP (40 atoms): 840 s on 32 vCPUs (AMD EPYC).", "r²SCAN+rVV10 single point of the closed cell, in VASP (40 atoms): 936 s on 32 vCPUs (AMD EPYC).", "r²SCAN+rVV10 single point of a slab, in VASP, 4 runs (40 to 80 atoms): 2,777 to 9,260 s each on 32 vCPUs (AMD EPYC, Intel Xeon).", "r²SCAN+rVV10 single point of a partly opened cut, in VASP (40 atoms): 2,464 s on 32 vCPUs (Intel Xeon).", "HSE06 single point of the closed cell, in VASP (40 atoms): 4,450 s on 32 vCPUs (AMD EPYC).", "HSE06 single point of a slab, in VASP, 3 runs (40 to 80 atoms): 5,539 to 29,180 s each on 32 vCPUs (AMD EPYC, Intel Xeon).", "a search of faces in a wider cell on the learned potential PET-MAD, 6 runs (80 atoms): 1,536 to 5,509 s each on 16 vCPUs (AMD EPYC, Intel Xeon).", "r²SCAN phonons and stiffness of the unstrained crystal, in VASP (32 atoms): 2,566 s on 32 vCPUs (AMD EPYC)."]}